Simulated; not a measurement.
{"material": "Fm-3m Cs₂TeCl₆(110) on P-4m2 InGaAs₂(100) [zincblende (110)]", "family": "junctions of semiconductors and insulators", "design": {"substrate": "InGaAs2", "film": "Cs2TeCl6", "fit": 1}, "method": "One abrupt interface between two stoichiometric slabs in vacuum, at 0 K, with the film strained to the substrate. Indices are on the axes of each space group's standard setting. Each crystal was relaxed beforehand in r²SCAN+rVV10 in VASP. The learned potential PET-MAD ranked its faces and endings, and with D3 chose the arrangement, and but for magnetic metals and some other magnets set the film's thinning and inner displacements and each slab's far face, which DFT holds as they are. r²SCAN+rVV10 in our DFT code (PAW, 480 eV, dipole correction) relaxed up to 6 Å on each side of the interface, and the same atoms of each slab alone, for up to three pairs of endings. The values are those of the pair with the highest work of separation less the cost of its two cuts, which is the potential's less what the bare slabs gain in DFT. Band edges are those of the unstrained bulk crystals in HSE06, plus any spin–orbit shift from r²SCAN in VASP, lined up by the atoms' potentials in each slab's middle, and followed to the interface along any field there.", "check_against_measurements": {"summary": "The valence offsets were compared with published measurements on 103 pairs, whatever face was measured, and the conduction offsets on 40, many of them derived from measured gaps. They were 0.91 and 0.93 eV off (root mean square). Half of the valence offsets were within 0.38 eV, but 19 missed by over 1 eV, and the worst by 3.9 eV. Sorted afterwards, those with a face that is said to be made neutral by a partly filled plane, or with a warning of a field, did no better than predicting no change, and those with a gap of over 6 eV were about 1.2 eV off. The work and the dipole are unchecked. About a fifth of the library was added after this comparison: most of its magnets, ordered alloys and semimetals, every crystal of over 24 atoms, and those with Pr, Nd or a noble gas.", "properties": {"valence offset": {"bar": "missed, with a mean error in a change of 0.92 eV, against a bar of 0.35 and 1.76 for predicting no change", "least_change_taken_as_resolved": "0.95 eV"}, "conduction offset": {"bar": "missed, with a mean error in a change of 0.70 eV, against a bar of 0.35 and 1.42 for predicting no change", "least_change_taken_as_resolved": "0.95 eV"}}}, "known_limit": "Our DFT code often warns that a k-mesh, which is shifted off Γ, lacks the crystal's symmetry. For 107 bulk crystals with that warning, the HSE06 gaps were within 0.1 eV of VASP's. Its effect on the slabs is untested.", "warnings": ["Under this face, InGaAs₂'s ordered cell has planes with unlike shares of In and Ga, where a random alloy's are alike. So its bare levels and the values belong to this ordering and ending, and needn't be the alloy's.", "InGaAs₂ is a small ordered cell, which stands for a crystal whose mixed atoms are usually disordered. Its gap and band edges may differ from a random one's by a few tenths of an eV.", "Nothing tests how far the two crystals would react in time, or whether this interface could be grown. Other faces, endings or oxygen contents can give very different values."], "caution": "Some of these results are doubtful; see the notes after them.", "substrate": {"formula": "InGaAs2", "space_group": "P-4m2", "lattice_lengths_A": [4.129, 4.129, 5.929], "face": "(100)", "cells_in_the_ending": 1, "outer_planes_before_relaxing": "GaAs, InAs at 2.1 Å", "on_the_relaxed_bare_face": "each element's outermost atom lies at a depth of 0.0 Å for As, 0.8 Å for Ga and 2.2 Å for In", "hse06_gap_eV": 0.56, "r2scan_rvv10_gap_without_spin_orbit_coupling_eV": 0.33, "spin_orbit_coupling_included": true, "bare_ionisation_energy_eV": 5.18, "bare_electron_affinity_eV": 4.62}, "film": {"formula": "Cs2TeCl6", "space_group": "Fm-3m", "lattice_lengths_A": [10.383, 10.383, 10.383], "face": "(110)", "cells_in_the_ending": 1, "outer_planes_before_relaxing": "Cl₂, Cs₂TeCl₂ at 1.8 Å (the cut goes through a plane of Cl₄, and leaves it partly filled, with Cl₂)", "on_the_relaxed_bare_face": "each element's outermost atom lies at a depth of 0.0 Å for Cl, 1.7 Å for Te and 1.9 Å for Cs", "note": "The lattice lengths are the unstrained crystal's, and the bare levels the strained film's.", "hse06_gap_eV": 3.19, "r2scan_rvv10_gap_without_spin_orbit_coupling_eV": 2.78, "spin_orbit_coupling_included": true, "bare_ionisation_energy_eV": 6.95, "bare_electron_affinity_eV": 3.77}, "fit": "1 cell of Cs₂TeCl₆(110) on 3 of InGaAs₂(100), with [1-10] along [011], in 73.4 Å² and 117 atoms; the film is strained by −1.1% and −2.6% in the plane and +1.7% along its normal", "values": {"valence_offset_eV": -2.59, "conduction_offset_eV": 0.04, "work_of_separation_J_per_m2": 0.55, "shortest_distance_across_A": 2.26, "interface_dipole_eV": -0.82, "alignment": "between types I and II, as the two conduction edges are nearly level"}, "standard_errors": {}, "definitions": {"valence_offset_eV": "The film's valence edge less the substrate's.", "conduction_offset_eV": "The film's conduction edge less the substrate's.", "work_of_separation_J_per_m2": "The energy to part the interface into two relaxed slabs, with the film still strained.", "shortest_distance_across_A": "The shortest distance between an atom of the substrate and one of the film.", "interface_dipole_eV": "How far joining raises the film's levels against the substrate's, from where a common vacuum level puts them."}, "search": ["the learned potential PET-MAD, with D3's dispersion, relaxed 32 placings of 2 pairs of endings, and has a work of separation of 0.53 J/m² for this one", "InGaAs₂ ends, before relaxing and in one cell of its face, in GaAs, InAs at 2.1 Å", "Cs₂TeCl₆ ends, before relaxing and in one cell of its face, in Cl₂, Cs₂TeCl₂ at 1.8 Å (the cut goes through a plane of Cl₄, and leaves it partly filled, with Cl₂)", "InGaAs₂'s indices are on its ordered cell's axes, and its (100) is the (110) face of its parent zincblende"], "other_endings": ["in the same DFT with InGaAs₂ ending in InAs, GaAs at 2.1 Å, which ranks 0.42 J/m² behind: valence offset −2.65 eV, conduction offset −0.02 eV, dipole −0.64 eV and work of separation 0.13 J/m², with a bare ionisation energy of 4.94 eV for InGaAs₂ and Cl–In nearest across (its joined cell's furthest atom, of Cl, moved 0.90 Å)"], "bonding": "shortest distance across 2.26 Å (Cl–Ga, the film's atom first); contacts within 1.17 times their covalent radii and 0.7 Å of both atoms' shortest: Cl–Ga 4.1 per nm² at 2.26–2.49 Å, Te–As 1.4 per nm² at 2.69 Å, Cs–As 1.4 per nm² at 3.49 Å", "structure": {"cell_A": [[4.129, 5.929, 0.0], [-8.257, 5.929, 0.0], [0.0, 0.0, 57.6]], "symbols": "In As Ga As In As Ga As In As Ga As In As Ga As In As Ga As In As Ga As In As Ga As In As Ga As In As Ga As In As Ga As In As Ga As In As Ga As In As Ga As In As Ga As In As Ga As In As Ga As In As Ga As In As Ga As Cl Cl Cs Cs Te Cl Cl Cl Cl Cl Cl Cs Cs Te Cl Cl Cl Cl Cl Cl Cs Cs Te Cl Cl Cl Cl Cl Cl Cs Cs Te Cl Cl Cl Cl Cl Cl Cs Cs Te Cl Cl Cl Cl", "substrate_atoms": 72, "positions_from_the_learned_potential_A": [[-4.13, 5.51, 7.82], [-2.07, 10.03, 7.18], [-2.06, 8.91, 9.38], [-4.13, 7.53, 9.42], [-4.13, 5.92, 11.52], [-2.06, 10.24, 11.49], [-2.06, 8.89, 13.57], [-4.13, 7.53, 13.57], [-4.13, 5.93, 15.63], [-2.06, 10.26, 15.63], [-2.06, 8.89, 17.69], [-4.13, 7.53, 17.69], [-4.13, 5.93, 19.76], [-2.06, 10.26, 19.76], [-2.06, 8.89, 21.82], [-4.13, 7.53, 21.82], [-4.13, 5.93, 23.89], [-2.06, 10.26, 23.89], [-2.06, 8.87, 25.91], [-4.13, 7.5, 25.99], [-4.12, 5.88, 28.06], [-2.12, 10.3, 27.89], [-1.82, 8.76, 29.72], [-4.13, 7.66, 30.11], [-4.13, 11.44, 7.82], [2.06, 4.1, 7.18], [2.07, 2.98, 9.38], [0.0, 1.6, 9.42], [-4.13, 11.85, 11.52], [2.06, 4.31, 11.49], [2.06, 2.96, 13.57], [0.0, 1.6, 13.57], [0.0, 0.0, 15.63], [2.06, 4.33, 15.63], [2.06, 2.96, 17.69], [0.0, 1.6, 17.69], [0.0, 0.0, 19.76], [2.06, 4.33, 19.76], [2.06, 2.96, 21.82], [0.0, 1.6, 21.82], [0.0, 0.0, 23.89], [2.06, 4.33, 23.89], [-6.2, 8.87, 25.94], [-0.0, 1.56, 26.0], [-0.03, 0.09, 28.23], [2.09, 4.33, 27.95], [1.79, 2.99, 29.97], [-0.06, 1.48, 30.45], [-0.01, 5.51, 7.82], [-2.07, 4.1, 7.18], [-2.06, 2.98, 9.38], [0.0, 7.53, 9.42], [0.0, 5.92, 11.52], [-2.06, 4.31, 11.49], [-2.06, 2.96, 13.57], [0.0, 7.53, 13.57], [-0.0, 5.93, 15.63], [-2.06, 4.33, 15.63], [-2.06, 2.96, 17.69], [0.0, 7.53, 17.69], [-0.0, 5.93, 19.76], [-2.06, 4.33, 19.76], [-2.06, 2.96, 21.82], [0.0, 7.53, 21.82], [-0.0, 5.93, 23.89], [-2.06, 4.33, 23.89], [-2.06, 2.94, 25.93], [0.0, 7.5, 25.97], [0.03, 5.95, 28.1], [-2.04, 4.34, 27.94], [-2.07, 2.78, 29.82], [0.04, 7.36, 30.29], [-4.82, 4.49, 50.42], [-2.7, 7.5, 50.42], [0.32, 7.55, 48.53], [-3.7, 10.37, 48.52], [-3.76, 5.99, 48.71], [-5.84, 7.47, 48.65], [-1.67, 4.51, 48.65], [-2.73, 7.44, 46.81], [-4.77, 4.54, 46.81], [1.41, 4.54, 46.73], [-0.66, 1.52, 46.73], [-5.81, 7.47, 44.89], [-1.71, 4.52, 44.89], [2.44, 5.99, 44.89], [0.37, 7.49, 44.89], [-3.75, 10.43, 44.89], [-0.67, 1.54, 43.07], [1.42, 4.52, 43.07], [-4.78, 4.52, 42.97], [-2.74, 7.47, 42.97], [0.39, 7.47, 41.15], [-3.77, 10.45, 41.16], [-3.76, 5.99, 41.15], [-5.82, 7.49, 41.15], [-1.69, 4.51, 41.16], [-2.74, 7.47, 39.34], [-4.77, 4.52, 39.34], [1.42, 4.52, 39.24], [-0.67, 1.54, 39.24], [-5.64, 7.31, 37.29], [-1.8, 4.57, 37.42], [2.42, 6.0, 37.48], [0.36, 7.47, 37.42], [-3.76, 10.41, 37.48], [-0.52, 1.64, 35.73], [1.34, 4.59, 35.57], [-4.43, 4.69, 35.08], [-2.41, 7.55, 33.62], [0.93, 7.7, 33.7], [-3.8, 10.65, 34.0], [-4.06, 6.22, 32.4], [-5.81, 7.58, 33.44], [-2.05, 4.41, 31.6], [1.98, 4.54, 31.59], [-6.01, 4.53, 31.38]], "relaxed_positions_A": [[-4.13, 5.51, 7.82], [-2.07, 10.03, 7.18], [-2.06, 8.91, 9.38], [-4.13, 7.53, 9.42], [-4.13, 5.92, 11.52], [-2.06, 10.24, 11.49], [-2.06, 8.89, 13.57], [-4.13, 7.53, 13.57], [-4.13, 5.93, 15.63], [-2.06, 10.26, 15.63], [-2.06, 8.89, 17.69], [-4.13, 7.53, 17.69], [-4.13, 5.93, 19.76], [-2.06, 10.26, 19.76], [-2.06, 8.89, 21.82], [-4.13, 7.53, 21.82], [-4.13, 5.93, 23.89], [-2.06, 10.26, 23.89], [-2.06, 8.87, 25.89], [-4.14, 7.52, 25.99], [-4.12, 5.9, 28.08], [-2.13, 10.32, 27.87], [-1.83, 8.76, 29.71], [-4.12, 7.68, 30.13], [-4.13, 11.44, 7.82], [2.06, 4.1, 7.18], [2.07, 2.98, 9.38], [0.0, 1.6, 9.42], [-4.13, 11.85, 11.52], [2.06, 4.31, 11.49], [2.06, 2.96, 13.57], [0.0, 1.6, 13.57], [0.0, 0.0, 15.63], [2.06, 4.33, 15.63], [2.06, 2.96, 17.69], [0.0, 1.6, 17.69], [0.0, 0.0, 19.76], [2.06, 4.33, 19.76], [2.06, 2.96, 21.82], [0.0, 1.6, 21.82], [0.0, 0.0, 23.89], [2.06, 4.33, 23.89], [-6.21, 8.88, 25.94], [-0.01, 1.56, 26.01], [-0.04, 0.11, 28.25], [2.09, 4.33, 27.97], [1.78, 2.99, 30.0], [-0.09, 1.5, 30.49], [-0.01, 5.51, 7.82], [-2.07, 4.1, 7.18], [-2.06, 2.98, 9.38], [0.0, 7.53, 9.42], [0.0, 5.92, 11.52], [-2.06, 4.31, 11.49], [-2.06, 2.96, 13.57], [0.0, 7.53, 13.57], [0.0, 5.93, 15.63], [-2.06, 4.33, 15.63], [-2.06, 2.96, 17.69], [0.0, 7.53, 17.69], [0.0, 5.93, 19.76], [-2.06, 4.33, 19.76], [-2.06, 2.96, 21.82], [0.0, 7.53, 21.82], [0.0, 5.93, 23.89], [-2.06, 4.33, 23.89], [-2.06, 2.95, 25.91], [0.0, 7.51, 25.98], [0.04, 5.96, 28.12], [-2.03, 4.35, 27.93], [-2.07, 2.78, 29.79], [0.04, 7.39, 30.3], [-4.82, 4.47, 50.4], [-2.71, 7.48, 50.4], [0.32, 7.53, 48.51], [-3.7, 10.35, 48.49], [-3.76, 5.98, 48.69], [-5.85, 7.46, 48.62], [-1.67, 4.5, 48.63], [-2.74, 7.43, 46.79], [-4.78, 4.52, 46.78], [1.4, 4.52, 46.71], [-0.67, 1.5, 46.7], [-5.81, 7.46, 44.86], [-1.71, 4.51, 44.86], [2.43, 5.98, 44.86], [0.37, 7.47, 44.86], [-3.76, 10.42, 44.86], [-0.68, 1.52, 43.05], [1.42, 4.5, 43.05], [-4.78, 4.51, 42.95], [-2.74, 7.45, 42.94], [0.38, 7.46, 41.13], [-3.77, 10.43, 41.13], [-3.76, 5.98, 41.13], [-5.83, 7.47, 41.13], [-1.69, 4.49, 41.13], [-2.74, 7.45, 39.32], [-4.78, 4.5, 39.31], [1.41, 4.51, 39.22], [-0.68, 1.52, 39.21], [-5.62, 7.29, 37.17], [-1.8, 4.54, 37.33], [2.42, 5.98, 37.44], [0.36, 7.45, 37.4], [-3.76, 10.39, 37.46], [-0.52, 1.61, 35.72], [1.36, 4.56, 35.58], [-4.45, 4.65, 35.14], [-2.38, 7.5, 33.62], [0.97, 7.72, 33.65], [-3.8, 10.6, 33.94], [-4.04, 6.2, 32.37], [-5.81, 7.55, 33.43], [-2.02, 4.49, 31.6], [1.94, 4.58, 31.6], [-6.02, 4.62, 31.33]], "largest_force_eV_per_A": 0.033}, "notes_on_the_results": {"warnings": ["Cs₂TeCl₆'s bare levels, and so the dipole, are those of its partly filled plane, and may be far from a real surface's. So may the line-up, where the crystals hardly bond.", "The joined cell has rearranged, moving an atom of Cl in Cs₂TeCl₆ by 4.7 Å, and another search could end elsewhere.", "The crystals have begun to react or mix, and the values include that. These atoms have lost at least half of their shortest bonds to their own crystal, and are bonded to the other: 1 Cl of Cs₂TeCl₆ (from Te to Ga)."]}, "run_times": ["structure search with the learned potential PET-MAD and D3 (117 atoms): 228 s on 16 vCPUs (AMD EPYC).", "r²SCAN+rVV10 potentials and edges of a bulk crystal in our DFT code, 2 runs (4 to 9 atoms): 6 to 7 s each on 16 vCPUs (AMD EPYC).", "HSE06 band edges of a bulk crystal in our DFT code, 2 runs (4 to 9 atoms): 7 to 10 s each on 16 vCPUs (AMD EPYC).", "r²SCAN+rVV10 relaxation of a slab in our DFT code, 5 runs (45 to 117 atoms): 58 to 780 s each on 16 vCPUs (Intel Xeon).", "r²SCAN+rVV10 single point of a slab in our DFT code, 5 runs (45 to 117 atoms): 26 to 166 s each on 16 vCPUs (AMD EPYC, Intel Xeon)."]}